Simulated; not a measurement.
{"material": "Cmce Ga(100) on P-3m1 BaMg₂Bi₂(10-11)", "family": "metals on semiconductors and insulators", "design": {"substrate": "BaMg2Bi2", "film": "Ga", "fit": 1}, "method": "One abrupt interface between two stoichiometric slabs in vacuum, at 0 K, with the film strained to the substrate. Indices are on the axes of each space group's standard setting. Each crystal was relaxed beforehand in r²SCAN+rVV10 in VASP. The learned potential PET-MAD ranked its faces and endings, and with D3 chose the arrangement, and but for magnetic metals and some other magnets set the film's thinning and inner displacements and each slab's far face, which DFT holds as they are. r²SCAN+rVV10 in our DFT code (PAW, 480 eV, dipole correction) relaxed up to 6 Å on each side of the interface, and the same atoms of each slab alone, for up to three pairs of endings. The values are those of the pair with the highest work of separation less the cost of its two cuts, which is the potential's less what the bare slabs gain in DFT. Band edges are those of the unstrained bulk crystals in HSE06, plus any spin–orbit shift, lined up by the atoms' potentials in each slab's middle, and followed to the interface along any field there. The spin–orbit shifts of BaMg₂Bi₂ are HSE06's own, on that build. They're how far the whole zone's edges move, against the mean potential, when the coupling is turned on.", "check_against_measurements": {"summary": "The barriers were compared with published measurements on 249 pairs, whatever face was measured and with a pair's two barriers related by its measured gap, and were 0.45 eV off for electrons and 0.53 for holes (root mean square), with the largest misses on wide gaps. Their differences between two substrates under one metal beat predicting none, though for electrons only narrowly without the gaps of over 5 eV, but those between two metals on one substrate didn't: they were 0.44 eV off against 0.38, though 70% of those measured at 0.2 eV or more had the right sign. The works were compared with those of 62 pairs, mostly from liquid drops on ceramics or glass and then raised by 28% (the median by which the solid metals' calculated surface energies exceed their liquids' measured surface tensions), and were 0.76 J/m² too high on average, most of all on nitrides, SiC and diamond, and their differences were worse than predicting none (1.04 against 0.54 J/m²). The dipole is unchecked. Where two metals' barriers were calculated to differ by 0.65 eV or more, the measured difference was typically a third of that, so a ranking of metals is the calculation's, and may not hold in real contacts. The 25 electron barriers that were calculated at 0.6 eV or less, with 1.5 eV or more for holes, were 0.5 eV too low on average. About a fifth of the library was added after this comparison: most of its magnets, ordered alloys and semimetals, every crystal of over 24 atoms, and those with Pr, Nd or a noble gas. Eleven electron barriers with those metals, seven of them Cr's, were then 0.77 eV off, or 0.43 without Cr on BN, which was 2.2 eV too low. Three more were stopped unfinished.", "properties": {"electron barrier": {"bar": "missed, with an error in a change of substrate of 0.63 eV, against a bar of 0.40 and 1.31 for predicting no change", "least_change_taken_as_resolved": "0.65 eV"}, "hole barrier": {"bar": "missed, with an error in a change of substrate of 0.80 eV, against a bar of 0.40 and 1.71 for predicting no change", "least_change_taken_as_resolved": "0.8 eV"}}, "failed": {"a barrier's change between two metals on one substrate": "an error of 0.44 eV, against a bar of 0.40 and 0.38 for predicting no change", "work of separation": "an error in a change of 1.04 J/m², against a bar of 0.45 and 0.54 for predicting no change"}}, "known_limit": "Against measurements of liquid metals on crystals with a gap, this method's works of separation did worse than predicting no change. They are those of ideal, clean faces, and can be many times the measured ones, above all on diamond, SiC and nitrides.", "warnings": ["Nothing tests how far the two crystals would react in time, or whether this interface could be grown. Other faces, endings or oxygen contents can give very different values."], "caution": "Some of these results are doubtful; see the notes after them.", "substrate": {"formula": "BaMg2Bi2", "space_group": "P-3m1", "lattice_lengths_A": [4.86, 4.86, 8.248], "face": "(10-11)", "cells_in_the_ending": 1, "outer_planes_before_relaxing": "Mg, BaBi at 1.0 Å, Bi at 1.3 Å, Mg at 2.2 Å", "on_the_relaxed_bare_face": "each element's outermost atom lies at a depth of 0.0 Å for Mg, 0.3 Å for Bi and 0.6 Å for Ba", "hse06_gap_eV": 0.49, "r2scan_rvv10_gap_without_spin_orbit_coupling_eV": 1.05, "spin_orbit_coupling_included": true, "bare_ionisation_energy_eV": 3.26, "bare_electron_affinity_eV": 2.78}, "film": {"formula": "Ga", "space_group": "Cmce", "lattice_lengths_A": [4.465, 7.564, 4.483], "face": "(100)", "cells_in_the_ending": 1, "outer_planes_before_relaxing": "Ga₄, Ga₄ at 2.2 Å", "note": "The lattice lengths are the unstrained crystal's, and the bare levels the strained film's.", "bare_work_function_eV": 4.5}, "fit": "4 cells of Ga(100) on 3 of BaMg₂Bi₂(10-11), with [012] along [1-10-1], in 135.0 Å² and 186 atoms; the film is strained by +3.3% and −3.6% in the plane and +0.2% along its normal", "values": {"electron_barrier_eV": null, "hole_barrier_eV": null, "work_of_separation_J_per_m2": 0.74, "shortest_distance_across_A": 2.68, "interface_dipole_eV": null}, "standard_errors": {"electron_barrier_eV": null, "hole_barrier_eV": null, "interface_dipole_eV": null}, "definitions": {"electron_barrier_eV": "The substrate's conduction edge less the Fermi level.", "hole_barrier_eV": "The Fermi level less the substrate's valence edge.", "work_of_separation_J_per_m2": "The energy to part the interface into two relaxed slabs, with the film still strained.", "shortest_distance_across_A": "The shortest distance between an atom of the substrate and one of the film.", "interface_dipole_eV": "How far joining raises the film's levels against the substrate's, from where a common vacuum level puts them.", "standard_errors": "Rough allowances for tied endings, a field in a slab, charge in r²SCAN's bands or a semimetal's gap on the k-mesh. They aren't statistical, and leave out the method's own error."}, "search": ["the learned potential PET-MAD, with D3's dispersion, relaxed 32 placings, and has a work of separation of 0.80 J/m² for this one", "BaMg₂Bi₂ ends, before relaxing and in one cell of its face, in Mg, BaBi at 1.0 Å, Bi at 1.3 Å, Mg at 2.2 Å", "Ga ends, before relaxing and in one cell of its face, in Ga₄, Ga₄ at 2.2 Å"], "other_endings": [], "bonding": "shortest distance across 2.68 Å (Ga–Mg, the film's atom first); contacts within 1.17 times their covalent radii and 0.7 Å of both atoms' shortest: Ga–Mg 3.7 per nm² at 2.68–3.07 Å, Ga–Bi 3.0 per nm² at 2.99–3.13 Å, Ga–Ba 6.7 per nm² at 3.26–3.88 Å", "structure": {"cell_A": [[-7.291, -9.26, 0.0], [7.291, -9.26, 0.0], [0.0, 0.0, 48.0]], "symbols": "Mg Bi Ba Bi Mg Mg Bi Ba Bi Mg Mg Bi Ba Bi Mg Mg Bi Ba Bi Mg Mg Bi Ba Bi Mg Mg Bi Ba Bi Mg Mg Bi Ba Bi Mg Mg Bi Ba Bi Mg Mg Bi Ba Bi Mg Mg Bi Ba Bi Mg Mg Bi Ba Bi Mg Mg Bi Ba Bi Mg Mg Bi Ba Bi Mg Mg Bi Ba Bi Mg Mg Bi Ba Bi Mg Mg Bi Ba Bi Mg Mg Bi Ba Bi Mg Mg Bi Ba Bi Mg Ga Ga Ga Ga Ga Ga Ga Ga Ga Ga Ga Ga Ga Ga Ga Ga Ga Ga Ga Ga Ga Ga Ga Ga Ga Ga Ga Ga Ga Ga Ga Ga Ga Ga Ga Ga Ga Ga Ga Ga Ga Ga Ga Ga Ga Ga Ga Ga Ga Ga Ga Ga Ga Ga Ga Ga Ga Ga Ga Ga Ga Ga Ga Ga Ga Ga Ga Ga Ga Ga Ga Ga Ga Ga Ga Ga Ga Ga Ga Ga Ga Ga Ga Ga Ga Ga Ga Ga Ga Ga Ga Ga Ga Ga Ga Ga", "substrate_atoms": 90, "positions_from_the_learned_potential_A": [[-0.0, -4.36, 7.15], [4.86, -12.16, 7.44], [-0.0, -0.31, 7.72], [-0.0, -7.04, 7.97], [-2.43, -5.63, 8.87], [4.86, -11.74, 10.37], [-0.0, -0.99, 11.23], [-0.0, -7.65, 11.51], [-2.43, -5.07, 11.77], [0.0, -3.6, 12.59], [-0.0, -0.53, 14.18], [0.0, -8.32, 15.0], [-2.43, -5.74, 15.26], [-0.0, -3.16, 15.51], [4.86, -10.95, 16.34], [-0.0, -7.88, 17.92], [-2.43, -6.41, 18.75], [-0.0, -3.83, 19.01], [4.86, -10.5, 19.26], [-2.43, -9.04, 20.09], [-2.43, -5.97, 21.67], [0.0, -4.5, 22.5], [4.86, -11.17, 22.77], [-2.42, -8.61, 23.06], [-0.02, -7.12, 23.8], [-0.07, -3.98, 25.45], [4.84, -11.74, 26.27], [-2.41, -9.31, 26.87], [-0.07, -6.62, 26.78], [-2.39, -4.91, 27.9], [-2.43, -13.62, 7.15], [-4.86, -12.16, 7.44], [-2.43, -9.57, 7.72], [4.86, -7.04, 7.97], [2.43, -5.63, 8.87], [-4.86, -11.74, 10.37], [-2.43, -10.25, 11.23], [4.86, -7.65, 11.51], [2.43, -5.07, 11.77], [-2.43, -12.86, 12.59], [-2.43, -9.79, 14.18], [4.86, -8.32, 15.0], [2.43, -5.74, 15.26], [-2.43, -12.42, 15.51], [-4.86, -10.95, 16.34], [4.86, -7.88, 17.92], [2.43, -6.41, 18.75], [-2.43, -13.09, 19.01], [-4.86, -10.5, 19.26], [2.43, -9.04, 20.09], [2.43, -5.97, 21.67], [-2.43, -13.76, 22.5], [-4.84, -11.16, 22.78], [2.4, -8.6, 23.02], [4.85, -7.17, 23.71], [-2.42, -13.3, 25.38], [-4.82, -11.87, 26.28], [2.39, -9.24, 26.63], [4.89, -6.74, 26.58], [2.48, -5.32, 27.33], [2.43, -13.62, 7.15], [-0.0, -12.16, 7.44], [2.43, -9.57, 7.72], [-4.86, -7.04, 7.97], [-0.0, -14.89, 8.87], [0.0, -11.74, 10.37], [2.43, -10.25, 11.23], [-4.86, -7.65, 11.51], [-0.0, -14.33, 11.77], [2.43, -12.86, 12.59], [2.43, -9.79, 14.18], [-4.86, -8.32, 15.0], [-0.0, -15.0, 15.26], [2.43, -12.42, 15.51], [0.0, -10.95, 16.34], [-4.86, -7.88, 17.92], [0.0, -15.67, 18.75], [2.43, -13.09, 19.01], [-0.0, -10.5, 19.26], [0.0, -18.3, 20.09], [-0.0, -15.23, 21.67], [2.43, -13.76, 22.5], [-0.01, -11.18, 22.78], [0.02, -17.87, 23.03], [-4.83, -7.14, 23.81], [2.52, -13.28, 25.44], [0.01, -11.86, 26.25], [-7.22, -9.29, 26.67], [-4.79, -6.65, 26.74], [-0.01, -14.58, 27.35], [-3.52, -5.26, 40.84], [-1.03, -13.91, 40.85], [2.6, -12.21, 40.85], [0.12, -16.22, 40.85], [0.23, -14.73, 38.57], [2.49, -13.71, 38.58], [-1.15, -12.41, 38.58], [-3.42, -6.77, 38.58], [-3.45, -5.37, 36.36], [-1.12, -13.81, 36.36], [2.52, -12.31, 36.36], [0.2, -16.14, 36.36], [0.2, -14.6, 34.19], [2.52, -13.83, 34.17], [-1.09, -12.24, 34.13], [-3.44, -6.88, 34.12], [-3.45, -5.43, 31.91], [-1.18, -13.74, 32.05], [2.51, -12.35, 31.93], [0.23, -16.09, 32.01], [0.16, -14.41, 30.0], [2.59, -13.81, 29.73], [-1.04, -12.17, 29.04], [-3.62, -7.03, 29.51], [3.77, -9.89, 40.84], [-1.03, -9.28, 40.85], [2.6, -7.58, 40.85], [0.12, -11.59, 40.85], [0.23, -10.1, 38.57], [2.49, -9.08, 38.58], [-1.15, -7.78, 38.58], [3.87, -11.4, 38.58], [3.85, -10.0, 36.36], [-1.12, -9.18, 36.36], [2.52, -7.68, 36.36], [0.2, -11.51, 36.36], [0.2, -10.0, 34.13], [2.51, -9.22, 34.19], [-1.11, -7.66, 34.13], [3.84, -11.52, 34.14], [3.86, -10.08, 31.94], [-1.09, -9.16, 31.96], [2.45, -7.75, 32.0], [0.17, -11.53, 31.66], [0.1, -9.87, 29.62], [2.54, -9.29, 29.85], [-1.12, -7.57, 29.58], [3.8, -11.55, 29.35], [3.77, -5.26, 40.84], [-1.03, -4.65, 40.85], [-4.69, -12.21, 40.85], [0.12, -6.96, 40.85], [0.23, -5.47, 38.57], [2.49, -4.45, 38.58], [-1.15, -3.15, 38.58], [3.87, -6.77, 38.58], [3.85, -5.37, 36.36], [-1.12, -4.55, 36.36], [-4.77, -12.31, 36.36], [0.2, -6.88, 36.36], [0.21, -5.37, 34.1], [2.52, -4.55, 34.15], [-1.13, -3.04, 34.2], [3.83, -6.89, 34.15], [3.89, -5.5, 31.94], [-1.18, -4.46, 31.97], [-4.72, -12.28, 31.87], [0.17, -6.77, 31.76], [0.13, -5.14, 29.59], [2.57, -4.66, 29.92], [-1.08, -2.87, 29.7], [3.77, -7.02, 29.54], [-3.52, -9.89, 40.84], [6.26, -9.28, 40.85], [-4.69, -7.58, 40.85], [0.12, -2.33, 40.85], [0.23, -0.84, 38.57], [-4.8, -9.08, 38.58], [-1.15, -17.04, 38.58], [-3.42, -11.4, 38.58], [-3.45, -10.0, 36.36], [6.17, -9.18, 36.36], [-4.77, -7.68, 36.36], [0.2, -2.25, 36.36], [0.23, -0.71, 34.18], [-4.73, -9.19, 34.16], [-1.14, -16.92, 34.19], [-3.43, -11.53, 34.14], [-3.39, -10.05, 31.96], [6.12, -9.12, 32.03], [-4.77, -7.76, 31.86], [0.23, -2.21, 31.99], [0.14, -0.59, 29.9], [-4.68, -9.45, 29.75], [-1.07, -16.79, 29.74], [-3.59, -11.78, 29.08]], "relaxed_positions_A": [[-0.0, -4.36, 7.15], [4.86, -12.16, 7.44], [-0.0, -0.31, 7.72], [-0.0, -7.04, 7.97], [-2.43, -5.63, 8.87], [4.86, -11.74, 10.37], [-0.0, -0.99, 11.23], [0.0, -7.65, 11.51], [-2.43, -5.07, 11.77], [0.0, -3.6, 12.59], [0.0, -0.53, 14.18], [0.0, -8.32, 15.0], [-2.43, -5.74, 15.26], [0.0, -3.16, 15.51], [4.86, -10.95, 16.34], [0.0, -7.88, 17.92], [-2.43, -6.41, 18.75], [0.0, -3.83, 19.01], [4.86, -10.5, 19.26], [-2.43, -9.04, 20.09], [-2.43, -5.97, 21.67], [0.0, -4.5, 22.5], [4.86, -11.17, 22.77], [-2.42, -8.62, 23.05], [-0.02, -7.14, 23.78], [-0.06, -4.0, 25.44], [4.85, -11.75, 26.28], [-2.4, -9.32, 26.84], [-0.05, -6.64, 26.74], [-2.38, -4.98, 27.83], [-2.43, -13.62, 7.15], [-4.86, -12.16, 7.44], [-2.43, -9.57, 7.72], [4.86, -7.04, 7.97], [2.43, -5.63, 8.87], [-4.86, -11.74, 10.37], [-2.43, -10.25, 11.23], [4.86, -7.65, 11.51], [2.43, -5.07, 11.77], [-2.43, -12.86, 12.59], [-2.43, -9.79, 14.18], [4.86, -8.32, 15.0], [2.43, -5.74, 15.26], [-2.43, -12.42, 15.51], [-4.86, -10.95, 16.34], [4.86, -7.88, 17.92], [2.43, -6.41, 18.75], [-2.43, -13.09, 19.01], [-4.86, -10.5, 19.26], [2.43, -9.04, 20.09], [2.43, -5.97, 21.67], [-2.43, -13.76, 22.5], [-4.84, -11.17, 22.77], [2.41, -8.61, 23.02], [4.85, -7.18, 23.71], [-2.41, -13.31, 25.36], [-4.81, -11.87, 26.26], [2.4, -9.25, 26.6], [4.89, -6.75, 26.57], [2.48, -5.32, 27.31], [2.43, -13.62, 7.15], [-0.0, -12.16, 7.44], [2.43, -9.57, 7.72], [-4.86, -7.04, 7.97], [-0.0, -14.89, 8.87], [0.0, -11.74, 10.37], [2.43, -10.25, 11.23], [-4.86, -7.65, 11.51], [0.0, -14.33, 11.77], [2.43, -12.86, 12.59], [2.43, -9.79, 14.18], [-4.86, -8.32, 15.0], [0.0, -15.0, 15.26], [2.43, -12.42, 15.51], [0.0, -10.95, 16.34], [-4.86, -7.88, 17.92], [0.0, -15.67, 18.75], [2.43, -13.09, 19.01], [0.0, -10.5, 19.26], [0.0, -18.3, 20.09], [0.0, -15.23, 21.67], [2.43, -13.76, 22.5], [-0.01, -11.18, 22.76], [0.02, -17.87, 23.03], [-4.82, -7.15, 23.79], [2.52, -13.3, 25.43], [0.02, -11.88, 26.24], [-7.22, -9.29, 26.62], [-4.77, -6.67, 26.73], [0.0, -14.6, 27.33], [-3.54, -5.25, 40.91], [-1.05, -13.9, 40.92], [2.59, -12.2, 40.91], [0.11, -16.21, 40.92], [0.21, -14.72, 38.64], [2.48, -13.71, 38.65], [-1.17, -12.41, 38.65], [-3.43, -6.76, 38.65], [-3.46, -5.36, 36.42], [-1.14, -13.81, 36.43], [2.5, -12.3, 36.42], [0.19, -16.13, 36.42], [0.2, -14.64, 34.24], [2.51, -13.78, 34.21], [-1.1, -12.28, 34.19], [-3.45, -6.83, 34.14], [-3.45, -5.44, 31.91], [-1.18, -13.69, 32.07], [2.53, -12.37, 31.94], [0.22, -16.06, 32.01], [0.14, -14.35, 30.0], [2.59, -13.84, 29.71], [-1.03, -12.14, 29.02], [-3.63, -7.04, 29.52], [3.75, -9.88, 40.91], [-1.05, -9.27, 40.92], [2.59, -7.57, 40.91], [0.11, -11.58, 40.92], [0.21, -10.09, 38.64], [2.48, -9.08, 38.65], [-1.17, -7.78, 38.65], [3.86, -11.39, 38.65], [3.83, -9.99, 36.42], [-1.14, -9.18, 36.43], [2.5, -7.67, 36.42], [0.19, -11.5, 36.42], [0.2, -10.02, 34.18], [2.5, -9.17, 34.23], [-1.13, -7.7, 34.17], [3.82, -11.48, 34.18], [3.86, -10.1, 31.96], [-1.11, -9.12, 31.98], [2.44, -7.77, 32.0], [0.18, -11.45, 31.75], [0.07, -9.86, 29.64], [2.56, -9.34, 29.86], [-1.09, -7.54, 29.55], [3.8, -11.58, 29.32], [3.75, -5.25, 40.91], [-1.05, -4.64, 40.92], [-4.7, -12.2, 40.91], [0.11, -6.95, 40.92], [0.21, -5.46, 38.64], [2.48, -4.45, 38.65], [-1.17, -3.15, 38.65], [3.86, -6.76, 38.65], [3.83, -5.36, 36.42], [-1.14, -4.55, 36.43], [-4.79, -12.3, 36.42], [0.19, -6.87, 36.42], [0.18, -5.39, 34.14], [2.5, -4.53, 34.21], [-1.13, -3.06, 34.22], [3.82, -6.86, 34.18], [3.89, -5.51, 31.96], [-1.18, -4.41, 31.97], [-4.75, -12.33, 31.89], [0.16, -6.74, 31.77], [0.14, -5.12, 29.6], [2.61, -4.7, 29.92], [-1.05, -2.82, 29.63], [3.78, -7.06, 29.53], [-3.54, -9.88, 40.91], [6.24, -9.27, 40.92], [-4.7, -7.57, 40.91], [0.11, -2.32, 40.92], [0.21, -0.83, 38.64], [-4.81, -9.08, 38.65], [-1.17, -17.04, 38.65], [-3.43, -11.39, 38.65], [-3.46, -9.99, 36.42], [6.15, -9.18, 36.43], [-4.79, -7.67, 36.42], [0.19, -2.24, 36.42], [0.22, -0.74, 34.21], [-4.75, -9.15, 34.21], [-1.14, -16.95, 34.22], [-3.45, -11.5, 34.17], [-3.42, -10.08, 31.99], [6.11, -9.07, 32.01], [-4.78, -7.79, 31.87], [0.21, -2.16, 31.98], [0.14, -0.53, 29.88], [-4.64, -9.48, 29.75], [-1.03, -16.73, 29.69], [-3.62, -11.81, 29.03]], "largest_force_eV_per_A": 0.012}, "notes_on_the_results": {"warnings": ["The comparison with measurements had no search of the whole zone, and took every spin–orbit shift from r²SCAN, so it doesn't test how the edges of BaMg₂Bi₂ are found here."], "why_null": "Values of electron_barrier_eV, hole_barrier_eV and interface_dipole_eV that aren't known to be sound are left out."}, "run_times": ["structure search with the learned potential PET-MAD and D3 (186 atoms): 163 s on 16 vCPUs (AMD EPYC).", "r²SCAN+rVV10 potentials and edges of a bulk crystal in our DFT code (5 atoms): 4 s on 16 vCPUs (AMD EPYC).", "HSE06 band edges of a bulk crystal in our DFT code (5 atoms): 9 s on 16 vCPUs (AMD EPYC).", "r²SCAN+rVV10 relaxation of a slab in our DFT code, 3 runs (90 to 186 atoms): 148 to 900 s each on 16 vCPUs (Intel Xeon).", "r²SCAN+rVV10 single point of a slab in our DFT code (186 atoms): 416 s on 60 vCPUs (AMD EPYC).", "r²SCAN+rVV10 single point of a slab in our DFT code, 2 runs (90 to 96 atoms): 173 to 323 s each on 16 vCPUs (AMD EPYC, Intel Xeon).", "HSE06 band edges of BaMg₂Bi₂, at listed points and over the zone, in our DFT code (5 atoms): 14 s on 16 vCPUs (Intel Xeon).", "HSE06 band edges of BaMg₂Bi₂ over the zone, without and with spin–orbit coupling, each started from r²SCAN, in our DFT code (5 atoms): 392 s on 16 vCPUs (Intel Xeon)."]}